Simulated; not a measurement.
{"formula": "Ca7Al13", "space_group": "P-3m1", "property": "orbital make-up of the electronic states", "method": {"name": "r²SCAN, with Löwdin's projections of the states", "program": "our DFT code", "known_error": "In our tests on 61 crystals, our DFT code and VASP agreed within 0.05 eV on a centre and 1 point on a share nine times in ten, but another choice of orbitals often changes a share by 10 to 60% of itself, and typically moves a centre by 0.1 eV, or by 0.3 for an early metal's d and 0.7 for a metal's p."}, "notes": ["Our DFT code projects the states on free atoms' orbitals, made orthogonal by Löwdin's method, and our own script averages over energy, so counts and shares are approximate.", "A shell's centre is the mean energy of the middle 80% of its filled states, over all its element's atoms, and its marks are the means around their 10% and 90% points. Its count includes its share of the bonds, so a formally empty shell has one too.", "Energies are from the Fermi level, and states are counted down to −17 eV. A shell may have gaps between its marks, so its centre is a mean and needn't be a level. Weight in a distant band can pull a mark far out, and the centre too.", "Densities of states are of both spins, and are converged to about 5%, except beside narrow peaks and in dips. Those at the Fermi level are averaged over about 0.1 eV, so beside a steep edge they take in its tail.", "The rest of the states lies in shells that aren't named, such as most elements' outer s, or in no orbital, as between the atoms. Most metals' empty p shells aren't projected on, so their neighbours' counts and shares take in part of that weight.", "The empty d shell of Ca is projected on for the shares, and not for the counts.", "The d shell of Ca is wide enough to take in part of the neighbours' states, so its weight at the Fermi level can be too high."], "values": {"filled_shells": {"Al 3p": {"electrons_per_atom": 2.6, "centre_eV": -2.76, "lower_mark_eV": -6.6, "upper_mark_eV": -0.6}}, "states_at_the_fermi_level_per_eV_per_atom": 0.45, "mean_states_per_eV_per_atom_in_ranges_from_the_fermi_level": {"−1.5 to 0 eV": 0.43, "−0.3 to 0 eV": 0.4, "0 to 0.3 eV": 0.47, "0 to 1.5 eV": 0.4}, "shares_at_the_fermi_level_percent": {"Al 3p": 49, "Ca 3d": 34, "the rest": 17}, "states_at_the_fermi_level_per_eV_per_atom_of_its_element": {"Ca 3d": 0.43, "Al 3p": 0.34}}, "structure": {"cell": {"a": 5.64, "c": 16.05}, "sites": [["Ca", "1a", 0, 0, 0], ["Ca", "2c", 0, 0, 0.3933], ["Ca", "2d", "1/3", "2/3", 0.1088], ["Ca", "2d", "1/3", "2/3", 0.3216], ["Al", "2d", "1/3", "2/3", 0.6451], ["Al", "2d", "1/3", "2/3", 0.9163], ["Al", "3f", 0.5, 0, 0.5], ["Al", "6i", 0.1627, 0.8373, 0.785]], "relaxed_in": "r²SCAN", "starting_structure": "a guess, made by putting other elements into another crystal's structure, and relaxing or resizing it with learned potentials"}, "ground_state": {"method": "r²SCAN", "program": "our DFT code", "energy_above_hull_meV_per_atom": 9, "magnetic_order": "none"}, "notes_on_the_results": {"notes": ["Within 1.5 eV of the Fermi level the density of states, per eV and atom and averaged over about 0.1 eV, is highest (0.59) at −1.25 eV. Within 1.5 eV of the Fermi level it is lowest (0.30) at +1.20 eV."]}, "run_times": {"this_property": ["Our DFT code, r²SCAN single point with density of states, 2 runs (20 atoms, 147 k-points, 784-point k-mesh for the density of states): 22 to 25 s each on 16 vCPUs (AMD EPYC).", "Of these, the runs added for the analysis of the shells (methods run: r²SCAN) used 6.7 vCPU-minutes.", "Of these, the runs added for the analysis of the Fermi level (methods run: r²SCAN) used 5.9 vCPU-minutes.", "A calculation may also rest on runs that weren't added for it."]}}